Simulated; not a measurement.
{"material": "amorphous As₂₉Si₁₈S₅₃", "family": "chalcogenide glasses", "design": {"Ge": 0, "As": 29, "Sb": 0, "Si": 18, "Ga": 0, "chalcogens": {"S": 100}}, "nominal_atomic_percent": {"As": 29, "Si": 18, "S": 53.0}, "method": "One small cell of this glass, which a learned potential quenched from the melt. r²SCAN-D3 in the DFT code relaxed the atoms without spin, in a cell whose volume the potential had set, and HSE06 was run on the result. A gap lies between a cell's highest filled and lowest empty levels at Γ. The gap without tail states leaves about four orbitals per hundred atoms out of each band. The formation energy is from the elements' crystals, with no correction. The quench is many orders of magnitude faster than any real melt's, and the glass has no hydrogen or pores, so a deposited film may be denser or lighter. This composition may crystallise or unmix when it is really melted. In tests r²SCAN-D3 lowered the potential's resting cells by 20 to 75 meV/atom, so the potential's structures are approximate.", "check_against_measurements": "None of these values has been checked against measurements.", "atoms_in_the_cell": {"As": 24, "S": 44, "Si": 15}, "shows_crystalline_order": false, "formation_energy_ev_per_atom": -0.341, "r2scan_gap_ev": 1.239, "r2scan_gap_without_tail_states_ev": 2.275, "hse06_gap_ev": 1.784, "hse06_gap_without_tail_states_ev": 2.855, "relaxation": {"converged": true, "steps": 17, "energy_change_ev": -1.48, "largest_force_left_ev_per_angstrom": 0.039}, "structure_from_the_learned_potential": {"cubic_cell_side_angstrom": 13.508, "positions_angstrom": {"As": [[12.124, 9.31, 4.647], [13.31, 3.902, 11.497], [3.271, 8.279, 6.595], [11.412, 4.516, 3.365], [10.074, 6.825, 6.157], [8.624, 12.214, 12.62], [0.569, 7.195, 11.272], [10.325, 1.531, 1.066], [8.904, 9.003, 5.464], [1.575, 5.283, 12.621], [5.651, 11.413, 5.565], [7.628, 10.985, 10.647], [10.311, 13.275, 11.098], [1.184, 7.674, 7.882], [8.845, 12.579, 9.168], [1.852, 4.715, 2.911], [2.098, 3.138, 4.809], [1.858, 2.817, 1.325], [0.566, 10.528, 5.786], [4.569, 3.171, 4.675], [8.282, 4.414, 10.485], [4.318, 4.592, 2.627], [1.754, 1.225, 3.271], [11.761, 3.537, 1.063]], "S": [[2.253, 7.729, 9.87], [4.457, 11.271, 7.655], [0.497, 10.181, 12.977], [2.229, 1.16, 10.53], [7.494, 4.988, 1.573], [7.063, 0.326, 12.733], [4.715, 4.717, 8.173], [6.727, 6.036, 5.986], [4.346, 1.299, 7.68], [4.106, 2.89, 1.161], [8.202, 3.935, 8.295], [9.2, 9.384, 10.494], [2.122, 9.202, 4.89], [5.186, 6.672, 12.921], [4.006, 12.748, 4.769], [1.521, 13.3, 7.288], [0.101, 0.166, 0.13], [12.936, 5.625, 10.084], [8.585, 7.674, 0.14], [12.99, 1.27, 3.523], [7.058, 13.074, 6.193], [0.408, 9.805, 7.931], [1.877, 11.349, 2.173], [7.208, 11.287, 3.39], [12.251, 7.328, 5.716], [10.61, 10.349, 5.988], [3.271, 6.391, 5.344], [4.097, 10.033, 13.247], [6.97, 6.932, 9.588], [5.805, 8.137, 2.259], [11.861, 11.7, 1.999], [10.508, 6.512, 2.77], [3.144, 4.501, 11.184], [10.49, 4.852, 13.212], [2.377, 7.858, 1.419], [7.165, 0.575, 9.252], [7.265, 1.273, 3.021], [9.717, 1.989, 11.11], [10.309, 7.215, 8.362], [9.951, 13.501, 4.374], [6.498, 3.286, 11.21], [1.458, 3.299, 8.201], [7.625, 9.43, 7.323], [9.521, 3.55, 4.154]], "Si": [[6.725, 5.436, 8.044], [7.65, 1.519, 11.081], [9.351, 1.663, 3.211], [4.775, 5.111, 6.067], [2.358, 1.377, 8.411], [12.231, 0.293, 1.773], [0.201, 11.689, 0.924], [3.592, 12.997, 6.84], [6.755, 6.853, 0.848], [8.533, 8.257, 8.834], [2.213, 9.856, 0.702], [9.351, 5.944, 1.106], [1.716, 3.206, 10.3], [7.842, 13.079, 4.216], [4.358, 8.158, 0.696]]}}, "structure_relaxed_by_dft": {"cubic_cell_side_angstrom": 13.508, "positions_angstrom": {"As": [[12.403, 9.357, 4.577], [13.21, 3.468, 11.572], [3.015, 7.954, 6.994], [11.448, 4.435, 3.485], [10.479, 6.768, 6.299], [8.38, 12.445, 12.194], [13.41, 6.814, 11.345], [10.21, 1.53, 1.185], [9.227, 8.803, 5.302], [1.189, 5.086, 12.757], [5.549, 11.137, 5.49], [7.549, 11.516, 9.974], [10.385, 13.336, 10.911], [0.793, 7.696, 8.166], [9.133, 13.013, 8.758], [1.611, 4.622, 3.101], [1.99, 2.887, 4.872], [1.826, 2.842, 1.347], [0.75, 10.504, 5.868], [4.466, 3.109, 4.682], [8.774, 5.115, 10.077], [4.099, 4.774, 2.83], [1.76, 1.094, 3.167], [11.708, 3.463, 1.163]], "S": [[1.706, 7.661, 10.234], [4.278, 11.163, 7.659], [0.299, 10.137, 12.92], [2.581, 1.117, 10.529], [7.457, 5.169, 1.826], [7.149, 0.794, 12.476], [5.051, 4.442, 8.296], [6.401, 6.068, 5.832], [4.371, 1.2, 7.466], [4.052, 3.206, 1.191], [8.672, 4.329, 7.94], [8.899, 9.692, 10.471], [2.241, 8.957, 5.136], [5.342, 6.782, 12.869], [3.907, 12.556, 4.692], [1.456, 13.365, 7.302], [0.027, 0.091, 0.191], [12.636, 5.101, 10.061], [8.679, 7.746, 0.269], [13.001, 1.338, 3.458], [6.985, 12.72, 6.272], [0.359, 9.933, 7.987], [1.702, 11.101, 2.177], [7.25, 11.189, 3.352], [12.504, 7.272, 5.587], [10.811, 10.285, 5.837], [2.778, 5.928, 5.958], [3.931, 10.069, 13.111], [7.247, 6.859, 9.428], [5.724, 8.309, 2.198], [11.739, 11.695, 2.083], [10.651, 6.476, 2.863], [2.936, 4.572, 11.412], [10.491, 4.864, 13.343], [2.354, 7.736, 1.2], [7.528, 1.099, 8.988], [7.201, 1.207, 3.285], [10.107, 2.034, 11.115], [10.647, 7.569, 8.484], [9.906, 13.453, 4.548], [7.158, 3.901, 11.128], [1.536, 3.28, 8.335], [7.838, 9.261, 7.052], [9.516, 3.542, 4.268]], "Si": [[6.853, 5.393, 7.769], [7.991, 1.926, 10.893], [9.274, 1.615, 3.383], [4.593, 4.889, 6.226], [2.479, 1.371, 8.401], [12.114, 0.294, 1.803], [0.029, 11.601, 0.943], [3.489, 12.861, 6.759], [6.792, 6.979, 0.925], [8.78, 8.46, 8.762], [2.057, 9.755, 0.568], [9.367, 5.976, 1.24], [1.75, 3.087, 10.457], [7.82, 12.901, 4.311], [4.347, 8.216, 0.576]]}}, "run_times": ["a learned potential's quench at 0.5 K/ps in LAMMPS, 4 melts to a run, 4 runs (400 atoms): 4,382 to 4,534 s each on 4 vCPUs (Intel Xeon).", "a learned potential's quench of 6 small cells in LAMMPS (83 atoms): 241 s on 4 vCPUs (AMD EPYC).", "r²SCAN-D3 relaxation, 6 runs (81 to 83 atoms): 46 to 438 s each on 16 vCPUs (AMD EPYC, Intel Xeon).", "r²SCAN-D3 single point, 6 runs (81 to 83 atoms): 8 to 34 s each on 16 vCPUs (AMD EPYC, Intel Xeon).", "HSE06 single point, 6 runs (81 to 83 atoms): 20 to 35 s each on 16 vCPUs (AMD EPYC)."]}